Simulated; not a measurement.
{"series": "O replaced by 2 X (5.2 per nm², or 1 for each (1×1) cell of the unreconstructed face), on bare anatase TiO₂(101)", "what_changes": "the halogen X", "about": "These values are gathered from the members' own records, and the series may have further members that aren't given here. A pair of members is compared in the methods that have both. The methods disagree on it if two put it in opposite orders, each by more than any stated margin, and it's otherwise too close to tell if one is within that margin. Signs are counted likewise. A percentage is null where the mean size is within the margin. Agreement between methods doesn't show that they're right.", "quantities": [{"quantity": "the mean energy of O(surface) + 2 HX(g) → 2 X(surface) + H₂O(g), in eV", "methods_and_checks": ["r²SCAN+rVV10, on the lowest structures that a search on learned potentials and DFT's relaxations found. A mean or a change counts from the starting surface. RPBE, rev-vdW-DF2 and HSE06 are single points on the r²SCAN+rVV10 structures and lattice, and of those only rev-vdW-DF2 has dispersion. The cell keeps the untreated lattice, so a modified layer can be strained. Energies have no zero-point, thermal or spin–orbit terms, and none is a barrier. These values haven't been checked against measurements."], "members": [{"member": "F", "note": "The added atoms lie on the surface, and break none of its back bonds.", "r²SCAN+rVV10": -1.53, "RPBE": -1.05, "rev-vdW-DF2": -1.3, "HSE06": -1.3}, {"member": "Cl", "note": "The added atoms lie on the surface, and break none of its back bonds.", "r²SCAN+rVV10": -0.74, "RPBE": 0.13, "rev-vdW-DF2": -0.6, "HSE06": -0.35}, {"member": "Br", "note": "Back bonds broken in the cell, besides those of the atoms that were exchanged: 18. Added atoms that lie beneath a neighbour: 3. Atoms other than H, N, O, S and halogens that lie over 1.2 Å from the starting places that they best match: 9 Ti (up to 2.6 Å; 6 lifted by over 1.5 Å, and at most 1.9). With so many moved, another matching of the atoms could give far fewer broken and new bonds. New bonds among the surface's own atoms: 18 Ti–O.", "r²SCAN+rVV10": -0.53, "RPBE": -0.1, "rev-vdW-DF2": -0.51, "HSE06": -0.14}], "agreement": {"margin": 0.03, "all methods": {"on_each_member's_sign": {"agree": 2, "disagree": 1}, "on_each_pair's_order": {"agree": 2, "disagree": 1}}, "RPBE against r²SCAN+rVV10": {"on_each_member's_sign": {"agree": 2, "disagree": 1}, "on_each_pair's_order": {"agree": 2, "disagree": 1}, "mean_difference": 0.593, "mean_absolute_difference_as_percent_of_the_mean_size": 63.6, "mean_absolute_difference_in_changes_between_members_as_percent_of_their_mean_size": 44.0}, "rev-vdW-DF2 against r²SCAN+rVV10": {"on_each_member's_sign": {"agree": 3, "disagree": 0}, "on_each_pair's_order": {"agree": 3, "disagree": 0}, "mean_difference": 0.13, "mean_absolute_difference_as_percent_of_the_mean_size": 13.9, "mean_absolute_difference_in_changes_between_members_as_percent_of_their_mean_size": 21.0}, "HSE06 against r²SCAN+rVV10": {"on_each_member's_sign": {"agree": 3, "disagree": 0}, "on_each_pair's_order": {"agree": 3, "disagree": 0}, "mean_difference": 0.337, "mean_absolute_difference_as_percent_of_the_mean_size": 36.1, "mean_absolute_difference_in_changes_between_members_as_percent_of_their_mean_size": 16.0}}}, {"quantity": "the rise of the vacuum level over the slab's inside, in eV", "methods_and_checks": [{"for": ["F", "Cl"], "about": "r²SCAN+rVV10, on the lowest structures that a search on learned potentials and DFT's relaxations found. A mean or a change counts from the starting surface. RPBE, rev-vdW-DF2 and HSE06 are single points on the r²SCAN+rVV10 structures and lattice, and of those only rev-vdW-DF2 has dispersion. The cell keeps the untreated lattice, so a modified layer can be strained. Energies have no zero-point, thermal or spin–orbit terms, and none is a barrier. These values haven't been checked against measurements."}, {"for": ["Br"], "about": "r²SCAN+rVV10, on the lowest structures that a search on learned potentials and DFT's relaxations found. A mean or a change counts from the starting surface. RPBE, rev-vdW-DF2 and HSE06 are single points on the r²SCAN+rVV10 structures and lattice, and of those only rev-vdW-DF2 has dispersion. The cell keeps the untreated lattice, so a modified layer can be strained. Energies have no zero-point, thermal or spin–orbit terms, and none is a barrier. These values haven't been checked against measurements. A rebuilt layer's shift of levels depends on the structure that its search ended in, which all the methods share. In 76 such layers a second search moved it by a mean 22% (0.24 eV) in r²SCAN+rVV10, and by up to 2 eV, with a change of sign. It moved 78 plain overlayers' shifts by a mean 4%, and seven of those by 0.05 to 0.5 eV."}], "members": [{"member": "F", "r²SCAN+rVV10": 1.9, "RPBE": 1.82, "rev-vdW-DF2": 1.77, "HSE06": 2.05}, {"member": "Cl", "r²SCAN+rVV10": 1.47, "RPBE": 1.43, "rev-vdW-DF2": 1.28, "HSE06": 1.58}, {"member": "Br", "r²SCAN+rVV10": 1.2, "RPBE": 1.09, "rev-vdW-DF2": 0.93, "HSE06": 1.32}], "agreement": {"margin": 0.03, "all methods": {"on_each_member's_sign": {"agree": 3, "disagree": 0}, "on_each_pair's_order": {"agree": 3, "disagree": 0}}, "RPBE against r²SCAN+rVV10": {"on_each_member's_sign": {"agree": 3, "disagree": 0}, "on_each_pair's_order": {"agree": 3, "disagree": 0}, "mean_difference": -0.0767, "mean_absolute_difference_as_percent_of_the_mean_size": 5.0, "mean_absolute_difference_in_changes_between_members_as_percent_of_their_mean_size": 10.0}, "rev-vdW-DF2 against r²SCAN+rVV10": {"on_each_member's_sign": {"agree": 3, "disagree": 0}, "on_each_pair's_order": {"agree": 3, "disagree": 0}, "mean_difference": -0.197, "mean_absolute_difference_as_percent_of_the_mean_size": 12.9, "mean_absolute_difference_in_changes_between_members_as_percent_of_their_mean_size": 20.0}, "HSE06 against r²SCAN+rVV10": {"on_each_member's_sign": {"agree": 3, "disagree": 0}, "on_each_pair's_order": {"agree": 3, "disagree": 0}, "mean_difference": 0.127, "mean_absolute_difference_as_percent_of_the_mean_size": 8.3, "mean_absolute_difference_in_changes_between_members_as_percent_of_their_mean_size": 5.7}}}, {"quantity": "the energy to take off TiX₄(g), in eV", "methods_and_checks": ["r²SCAN+rVV10. Each value is one local removal from the lowest structure that a search found, with ligands from within 5 Å. What stays behind was only relaxed, so a value is an upper bound, and can jump by several eV between members with the atom that was within reach and how well its hole heals. All the methods share those structures, so their agreement doesn't make such a jump a trend in etching. None has been checked against a measurement. RPBE, rev-vdW-DF2 and HSE06 are single points on the r²SCAN+rVV10 structures and lattice, and of those only rev-vdW-DF2 has dispersion. The cell keeps the untreated lattice, so a modified layer can be strained. Energies have no zero-point, thermal or spin–orbit terms, and none is a barrier."], "members": [{"member": "F", "note": "Bonds cut: 4 Ti–O and 3 Ti–F. It had 2 of its 4 ligands, and took 2 from other atoms.", "r²SCAN+rVV10": 3.57, "RPBE": 1.14, "rev-vdW-DF2": 2.81, "HSE06": 2.64}, {"member": "Cl", "note": "Bonds cut: 5 Ti–O and 5 Ti–Cl. It had 1 of its 4 ligands, but by the net change it left 1 of those behind, and took 4 from other atoms.", "r²SCAN+rVV10": 2.0, "RPBE": -1.62, "rev-vdW-DF2": 1.5, "HSE06": 0.44}, {"member": "Br", "note": "Bonds cut: 3 Ti–Br and 4 Ti–O. It had 1 of its 4 ligands, and took 3 from other atoms.", "r²SCAN+rVV10": 4.12, "RPBE": 0.52, "rev-vdW-DF2": 3.59, "HSE06": 2.21}], "agreement": {"margin": 0.03, "all methods": {"on_each_member's_sign": {"agree": 2, "disagree": 1}, "on_each_pair's_order": {"agree": 2, "disagree": 1}}, "RPBE against r²SCAN+rVV10": {"on_each_member's_sign": {"agree": 2, "disagree": 1}, "on_each_pair's_order": {"agree": 2, "disagree": 1}, "mean_difference": -3.22, "mean_absolute_difference_as_percent_of_the_mean_size": 99.6, "mean_absolute_difference_in_changes_between_members_as_percent_of_their_mean_size": 56.1}, "rev-vdW-DF2 against r²SCAN+rVV10": {"on_each_member's_sign": {"agree": 3, "disagree": 0}, "on_each_pair's_order": {"agree": 3, "disagree": 0}, "mean_difference": -0.597, "mean_absolute_difference_as_percent_of_the_mean_size": 18.5, "mean_absolute_difference_in_changes_between_members_as_percent_of_their_mean_size": 12.3}, "HSE06 against r²SCAN+rVV10": {"on_each_member's_sign": {"agree": 3, "disagree": 0}, "on_each_pair's_order": {"agree": 2, "disagree": 1}, "mean_difference": -1.47, "mean_absolute_difference_as_percent_of_the_mean_size": 45.4, "mean_absolute_difference_in_changes_between_members_as_percent_of_their_mean_size": 46.2}}}]}